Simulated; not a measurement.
{"series": "The cleavage of polar orthorhombic HfO2", "what_changes": "the plane", "about": "These values are gathered from the members' own records, and the series may have further members that aren't given here. A pair of members is compared in the methods that have both. The methods disagree on it if two put it in opposite orders, each by more than any stated margin, and it's otherwise too close to tell if one is within that margin. Signs are counted likewise. A percentage is null where the mean size is within the margin. Agreement between methods doesn't show that they're right.", "quantities": [{"quantity": "the lowest relaxed work of separation, in J/m²", "methods_and_checks": ["The work of separation is the energy to part the crystal at a cut, per unit area, and so is the sum of the two new faces' energies. The rigid one moves the two sides apart with no atom relaxed, and the traction is its slope with the opening. r²SCAN relaxed a member in VASP 6.6.1 (a patched build), and any other functional is a single point on its structures, strained to its own lattice but for HSE06 and r²SCAN+rVV10. On the cases calculated so far, the main method missed its check against published measurements, most of them taken from abstracts or at second hand: Griffith's toughness was off by 31% (0.18 MPa√m) at the median of 37 measured planes of brittle crystals, and too low in 25, and the order was right in 92% of the pairs whose measurements differ by over 30%. The plane of lowest toughness was one that is seen to cleave most readily in 36 of 47 crystals."], "members": [{"member": "(1 0 0)", "note": "The narrow slab's relaxation reaches its held middle, whose bonds changed by up to 3.4% and whose forces reach 0.5 eV/Å. So a thicker slab may give a lower work. The wider slab's relaxation reaches its held middle, whose bonds changed by up to 2.8% and whose forces reach 0.7 eV/Å. So a thicker slab may give a lower work. A relaxation ended before it had converged.", "r2SCAN": 3.38, "PBEsol": 3.24, "r2SCAN+rVV10": 3.95, "HSE06": 3.03}, {"member": "(0 1 0)", "note": "HSE06 wasn't run in the wider cell.", "r2SCAN": 3.79, "PBEsol": 3.55, "r2SCAN+rVV10": 4.35}], "agreement": {"margin": 0.03, "all methods": {"on_each_member's_sign": {"agree": 2, "disagree": 0}, "on_each_pair's_order": {"agree": 1, "disagree": 0}}, "PBEsol against r2SCAN": {"on_each_member's_sign": {"agree": 2, "disagree": 0}, "on_each_pair's_order": {"agree": 1, "disagree": 0}, "mean_difference": -0.19, "mean_absolute_difference_as_percent_of_the_mean_size": 5.3, "mean_absolute_difference_in_changes_between_members_as_percent_of_their_mean_size": 24.4}, "r2SCAN+rVV10 against r2SCAN": {"on_each_member's_sign": {"agree": 2, "disagree": 0}, "on_each_pair's_order": {"agree": 1, "disagree": 0}, "mean_difference": 0.565, "mean_absolute_difference_as_percent_of_the_mean_size": 15.8, "mean_absolute_difference_in_changes_between_members_as_percent_of_their_mean_size": 2.4}}}, {"quantity": "the rigid work of separation, in J/m²", "methods_and_checks": ["The work of separation is the energy to part the crystal at a cut, per unit area, and so is the sum of the two new faces' energies. The rigid one moves the two sides apart with no atom relaxed, and the traction is its slope with the opening. r²SCAN relaxed a member in VASP 6.6.1 (a patched build), and any other functional is a single point on its structures, strained to its own lattice but for HSE06 and r²SCAN+rVV10. On the cases calculated so far, the main method missed its check against published measurements, most of them taken from abstracts or at second hand: Griffith's toughness was off by 31% (0.18 MPa√m) at the median of 37 measured planes of brittle crystals, and too low in 25, and the order was right in 92% of the pairs whose measurements differ by over 30%. The plane of lowest toughness was one that is seen to cleave most readily in 36 of 47 crystals."], "members": [{"member": "(1 0 0)", "note": "The narrow slab's relaxation reaches its held middle, whose bonds changed by up to 3.4% and whose forces reach 0.5 eV/Å. So a thicker slab may give a lower work. The wider slab's relaxation reaches its held middle, whose bonds changed by up to 2.8% and whose forces reach 0.7 eV/Å. So a thicker slab may give a lower work. A relaxation ended before it had converged.", "r2SCAN": 4.94, "PBEsol": 4.65, "r2SCAN+rVV10": 5.46}, {"member": "(0 1 0)", "note": "HSE06 wasn't run in the wider cell.", "r2SCAN": 5.86, "PBEsol": 5.48, "r2SCAN+rVV10": 6.35}], "agreement": {"margin": 0.03, "all methods": {"on_each_member's_sign": {"agree": 2, "disagree": 0}, "on_each_pair's_order": {"agree": 1, "disagree": 0}}, "PBEsol against r2SCAN": {"on_each_member's_sign": {"agree": 2, "disagree": 0}, "on_each_pair's_order": {"agree": 1, "disagree": 0}, "mean_difference": -0.335, "mean_absolute_difference_as_percent_of_the_mean_size": 6.2, "mean_absolute_difference_in_changes_between_members_as_percent_of_their_mean_size": 9.8}, "r2SCAN+rVV10 against r2SCAN": {"on_each_member's_sign": {"agree": 2, "disagree": 0}, "on_each_pair's_order": {"agree": 1, "disagree": 0}, "mean_difference": 0.505, "mean_absolute_difference_as_percent_of_the_mean_size": 9.4, "mean_absolute_difference_in_changes_between_members_as_percent_of_their_mean_size": 3.3}}}, {"quantity": "the peak of the rigid traction, in GPa", "methods_and_checks": ["The work of separation is the energy to part the crystal at a cut, per unit area, and so is the sum of the two new faces' energies. The rigid one moves the two sides apart with no atom relaxed, and the traction is its slope with the opening. r²SCAN relaxed a member in VASP 6.6.1 (a patched build), and any other functional is a single point on its structures, strained to its own lattice but for HSE06 and r²SCAN+rVV10. On the cases calculated so far, the main method missed its check against published measurements, most of them taken from abstracts or at second hand: Griffith's toughness was off by 31% (0.18 MPa√m) at the median of 37 measured planes of brittle crystals, and too low in 25, and the order was right in 92% of the pairs whose measurements differ by over 30%. The plane of lowest toughness was one that is seen to cleave most readily in 36 of 47 crystals."], "members": [{"member": "(1 0 0)", "note": "The narrow slab's relaxation reaches its held middle, whose bonds changed by up to 3.4% and whose forces reach 0.5 eV/Å. So a thicker slab may give a lower work. The wider slab's relaxation reaches its held middle, whose bonds changed by up to 2.8% and whose forces reach 0.7 eV/Å. So a thicker slab may give a lower work. A relaxation ended before it had converged.", "r2SCAN": 39.3, "PBEsol": 37.9, "r2SCAN+rVV10": 40.9}, {"member": "(0 1 0)", "note": "HSE06 wasn't run in the wider cell.", "r2SCAN": 46.7, "PBEsol": 44.8, "r2SCAN+rVV10": 48.3}], "agreement": {"margin": 0.3, "all methods": {"on_each_member's_sign": {"agree": 2, "disagree": 0}, "on_each_pair's_order": {"agree": 1, "disagree": 0}}, "PBEsol against r2SCAN": {"on_each_member's_sign": {"agree": 2, "disagree": 0}, "on_each_pair's_order": {"agree": 1, "disagree": 0}, "mean_difference": -1.65, "mean_absolute_difference_as_percent_of_the_mean_size": 3.8, "mean_absolute_difference_in_changes_between_members_as_percent_of_their_mean_size": 6.8}, "r2SCAN+rVV10 against r2SCAN": {"on_each_member's_sign": {"agree": 2, "disagree": 0}, "on_each_pair's_order": {"agree": 1, "disagree": 0}, "mean_difference": 1.6, "mean_absolute_difference_as_percent_of_the_mean_size": 3.7, "mean_absolute_difference_in_changes_between_members_as_percent_of_their_mean_size": 0.0}}}, {"quantity": "Griffith's toughness at its least, in MPa√m", "methods_and_checks": ["The work of separation is the energy to part the crystal at a cut, per unit area, and so is the sum of the two new faces' energies. The rigid one moves the two sides apart with no atom relaxed, and the traction is its slope with the opening. r²SCAN relaxed a member in VASP 6.6.1 (a patched build), and any other functional is a single point on its structures, strained to its own lattice but for HSE06 and r²SCAN+rVV10. On the cases calculated so far, the main method missed its check against published measurements, most of them taken from abstracts or at second hand: Griffith's toughness was off by 31% (0.18 MPa√m) at the median of 37 measured planes of brittle crystals, and too low in 25, and the order was right in 92% of the pairs whose measurements differ by over 30%. The plane of lowest toughness was one that is seen to cleave most readily in 36 of 47 crystals."], "members": [{"member": "(1 0 0)", "note": "The narrow slab's relaxation reaches its held middle, whose bonds changed by up to 3.4% and whose forces reach 0.5 eV/Å. So a thicker slab may give a lower work. The wider slab's relaxation reaches its held middle, whose bonds changed by up to 2.8% and whose forces reach 0.7 eV/Å. So a thicker slab may give a lower work. A relaxation ended before it had converged.", "r2SCAN": 1.05}, {"member": "(0 1 0)", "note": "HSE06 wasn't run in the wider cell.", "r2SCAN": 1.13}]}]}